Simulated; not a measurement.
{"material": "F-43m CdS(110) on P6₃/mmc WSe₂(0001)", "family": "junctions of semiconductors and insulators", "design": {"substrate": "WSe2", "film": "CdS F-43m", "fit": 1}, "method": "One abrupt interface between two stoichiometric slabs in vacuum, at 0 K, with the film strained to the substrate. Indices are on the axes of each space group's standard setting. Each crystal was relaxed beforehand in r²SCAN+rVV10 in VASP. The learned potential PET-MAD ranked its faces and endings, and with D3 chose the arrangement, and but for magnetic metals and some other magnets set the film's thinning and inner displacements and each slab's far face, which DFT holds as they are. r²SCAN+rVV10 in our DFT code (PAW, 480 eV, dipole correction) relaxed up to 6 Å on each side of the interface, and the same atoms of each slab alone, for up to three pairs of endings. The values are those of the pair with the highest work of separation less the cost of its two cuts, which is the potential's less what the bare slabs gain in DFT. Band edges are those of the unstrained bulk crystals in HSE06, plus any spin–orbit shift from r²SCAN in VASP, lined up by the atoms' potentials in each slab's middle, and followed to the interface along any field there.", "check_against_measurements": {"summary": "The valence offsets were compared with published measurements on 103 pairs, whatever face was measured, and the conduction offsets on 40, many of them derived from measured gaps. They were 0.91 and 0.93 eV off (root mean square). Half of the valence offsets were within 0.38 eV, but 19 missed by over 1 eV, and the worst by 3.9 eV. Sorted afterwards, those with a face that is said to be made neutral by a partly filled plane, or with a warning of a field, did no better than predicting no change, and those with a gap of over 6 eV were about 1.2 eV off. The work and the dipole are unchecked. About a fifth of the library was added after this comparison: most of its magnets, ordered alloys and semimetals, every crystal of over 24 atoms, and those with Pr, Nd or a noble gas.", "properties": {"valence offset": {"bar": "missed, with a mean error in a change of 0.92 eV, against a bar of 0.35 and 1.76 for predicting no change", "least_change_taken_as_resolved": "0.95 eV"}, "conduction offset": {"bar": "missed, with a mean error in a change of 0.70 eV, against a bar of 0.35 and 1.42 for predicting no change", "least_change_taken_as_resolved": "0.95 eV"}}}, "known_limit": "Our DFT code often warns that a k-mesh, which is shifted off Γ, lacks the crystal's symmetry. For 107 bulk crystals with that warning, the HSE06 gaps were within 0.1 eV of VASP's. Its effect on the slabs is untested.", "warnings": ["Nothing tests how far the two crystals would react in time, or whether this interface could be grown. Other faces, endings or oxygen contents can give very different values."], "substrate": {"formula": "WSe2", "space_group": "P6_3/mmc", "lattice_lengths_A": [3.299, 3.299, 13.083], "face": "(0001)", "cells_in_the_ending": 1, "outer_planes_before_relaxing": "Se, W at 1.7 Å", "on_the_relaxed_bare_face": "each element's outermost atom lies at a depth of 0.0 Å for Se and 1.7 Å for W", "hse06_gap_eV": 1.42, "r2scan_rvv10_gap_without_spin_orbit_coupling_eV": 1.12, "spin_orbit_coupling_included": true, "bare_ionisation_energy_eV": 5.12, "bare_electron_affinity_eV": 3.7}, "film": {"formula": "CdS", "space_group": "F-43m", "lattice_lengths_A": [5.862, 5.862, 5.862], "face": "(110)", "cells_in_the_ending": 1, "outer_planes_before_relaxing": "CdS, CdS at 2.1 Å", "on_the_relaxed_bare_face": "each element's outermost atom lies at a depth of 0.0 Å for S and 0.7 Å for Cd", "note": "The lattice lengths are the unstrained crystal's, and the bare levels the strained film's.", "hse06_gap_eV": 2.11, "r2scan_rvv10_gap_without_spin_orbit_coupling_eV": 1.5, "spin_orbit_coupling_included": true, "bare_ionisation_energy_eV": 6.67, "bare_electron_affinity_eV": 4.56}, "fit": "4 cells of CdS(110) on 10 of WSe₂(0001), with [001] along [1-100], in 94.3 Å² and 208 atoms; the film is strained by −0.5% and −2.5% in the plane and +1.9% along its normal", "values": {"valence_offset_eV": -1.29, "conduction_offset_eV": -0.6, "work_of_separation_J_per_m2": 0.26, "shortest_distance_across_A": 3.39, "interface_dipole_eV": 0.26, "alignment": "staggered (type II), with the lower conduction edge in CdS and the higher valence edge in WSe₂"}, "standard_errors": {}, "definitions": {"valence_offset_eV": "The film's valence edge less the substrate's.", "conduction_offset_eV": "The film's conduction edge less the substrate's.", "work_of_separation_J_per_m2": "The energy to part the interface into two relaxed slabs, with the film still strained.", "shortest_distance_across_A": "The shortest distance between an atom of the substrate and one of the film.", "interface_dipole_eV": "How far joining raises the film's levels against the substrate's, from where a common vacuum level puts them."}, "search": ["the learned potential PET-MAD, with D3's dispersion, relaxed 32 placings, and has a work of separation of 0.31 J/m² for this one", "WSe₂ ends, before relaxing and in one cell of its face, in Se, W at 1.7 Å", "CdS ends, before relaxing and in one cell of its face, in CdS, CdS at 2.1 Å"], "other_endings": [], "bonding": "shortest distance across 3.39 Å (S–Se, the film's atom first); contacts within 1.17 times their covalent radii and 0.7 Å of both atoms' shortest: none", "structure": {"cell_A": [[0.0, 5.715, 0.0], [-16.497, 0.0, 0.0], [0.0, 0.0, 61.44]], "symbols": "Se W Se Se W Se Se W Se Se W Se Se W Se Se W Se Se W Se Se W Se Se W Se Se W Se Se W Se Se W Se Se W Se Se W Se Se W Se Se W Se Se W Se Se W Se Se W Se Se W Se Se W Se Se W Se Se W Se Se W Se Se W Se Se W Se Se W Se Se W Se Se W Se Se W Se Se W Se Se W Se Se W Se Se W Se Se W Se Se W Se Se W Se Se W Se Se W Se Se W Se Cd S Cd S Cd S Cd S Cd S Cd S Cd S Cd S Cd S Cd S Cd S Cd S Cd S Cd S Cd S Cd S Cd S Cd S Cd S Cd S Cd S Cd S Cd S Cd S Cd S Cd S Cd S Cd S Cd S Cd S Cd S Cd S Cd S Cd S Cd S Cd S Cd S Cd S Cd S Cd S Cd S Cd S Cd S Cd S", "substrate_atoms": 120, "positions_from_the_learned_potential_A": [[-11.54, 0.95, 6.94], [-13.19, 1.9, 8.6], [-11.54, 0.95, 10.26], [-13.2, 1.9, 13.58], [-11.55, 0.95, 15.24], [-13.2, 1.9, 16.91], [-11.55, 0.95, 20.12], [-13.2, 1.9, 21.78], [-11.55, 0.95, 23.45], [-13.21, 1.89, 26.77], [-11.56, 0.94, 28.43], [-13.21, 1.9, 30.09], [-13.19, 3.8, 6.94], [-14.84, 4.76, 8.6], [-13.19, 3.8, 10.26], [-14.85, 4.76, 13.58], [-13.2, 3.81, 15.24], [-14.85, 4.76, 16.91], [-13.2, 3.81, 20.12], [-14.85, 4.76, 21.78], [-13.2, 3.81, 23.45], [-14.86, 4.75, 26.76], [-13.21, 3.8, 28.42], [-14.87, 4.74, 30.09], [-8.24, 0.95, 6.94], [-9.89, 1.9, 8.6], [-8.24, 0.95, 10.26], [-9.9, 1.9, 13.58], [-8.25, 0.95, 15.24], [-9.9, 1.9, 16.91], [-8.25, 0.95, 20.12], [-9.9, 1.9, 21.78], [-8.25, 0.95, 23.45], [-9.91, 1.9, 26.77], [-8.26, 0.94, 28.43], [-9.91, 1.91, 30.09], [-9.89, 3.8, 6.94], [-11.54, 4.76, 8.6], [-9.89, 3.8, 10.26], [-11.55, 4.76, 13.58], [-9.9, 3.81, 15.24], [-11.55, 4.76, 16.91], [-9.9, 3.81, 20.12], [-11.55, 4.76, 21.78], [-9.9, 3.81, 23.45], [-11.56, 4.76, 26.77], [-9.91, 3.81, 28.43], [-11.56, 4.75, 30.1], [-4.94, 0.95, 6.94], [-6.59, 1.9, 8.6], [-4.95, 0.95, 10.26], [-6.6, 1.9, 13.58], [-4.95, 0.95, 15.24], [-6.6, 1.9, 16.91], [-4.95, 0.95, 20.12], [-6.6, 1.9, 21.78], [-4.95, 0.95, 23.45], [-6.61, 1.88, 26.76], [-4.96, 0.93, 28.43], [-6.61, 1.89, 30.09], [-6.59, 3.8, 6.94], [-8.24, 4.76, 8.6], [-6.59, 3.8, 10.26], [-8.25, 4.76, 13.58], [-6.6, 3.81, 15.24], [-8.25, 4.76, 16.91], [-6.6, 3.81, 20.12], [-8.25, 4.76, 21.78], [-6.6, 3.81, 23.45], [-8.26, 4.75, 26.76], [-6.61, 3.79, 28.42], [-8.25, 4.75, 30.09], [-1.64, 0.95, 6.94], [-3.3, 1.9, 8.6], [-1.65, 0.95, 10.26], [-3.3, 1.9, 13.58], [-1.65, 0.95, 15.24], [-3.3, 1.9, 16.91], [-1.65, 0.95, 20.12], [-3.3, 1.9, 21.78], [-1.65, 0.95, 23.45], [-3.31, 1.87, 26.76], [-1.66, 0.93, 28.43], [-3.31, 1.88, 30.1], [-3.29, 3.8, 6.94], [-4.95, 4.76, 8.6], [-3.3, 3.8, 10.26], [-4.95, 4.76, 13.58], [-3.3, 3.81, 15.24], [-4.95, 4.76, 16.91], [-3.3, 3.81, 20.12], [-4.95, 4.76, 21.78], [-3.3, 3.81, 23.45], [-4.96, 4.75, 26.76], [-3.31, 3.78, 28.41], [-4.95, 4.73, 30.08], [-14.84, 0.95, 6.94], [-16.49, 1.9, 8.6], [-14.84, 0.95, 10.26], [-0.0, 1.9, 13.58], [-14.85, 0.95, 15.24], [-0.0, 1.9, 16.91], [-14.85, 0.95, 20.12], [-0.0, 1.9, 21.78], [-14.85, 0.95, 23.45], [-0.01, 1.88, 26.76], [-14.86, 0.94, 28.43], [-0.01, 1.89, 30.1], [-16.49, 3.8, 6.94], [-1.65, 4.76, 8.6], [-16.49, 3.8, 10.26], [-1.65, 4.76, 13.58], [-0.0, 3.81, 15.24], [-1.65, 4.76, 16.91], [-0.0, 3.81, 20.12], [-1.65, 4.76, 21.78], [-0.0, 3.81, 23.45], [-1.66, 4.74, 26.76], [-0.01, 3.79, 28.41], [-1.67, 4.72, 30.07], [-7.57, 1.43, 53.85], [-9.63, 0.28, 54.5], [-9.63, 4.71, 52.35], [-7.57, 3.26, 52.17], [-7.57, 1.83, 50.08], [-9.63, 0.37, 50.17], [-9.63, 4.73, 48.03], [-7.57, 3.27, 48.03], [-7.57, 1.87, 45.92], [-9.63, 0.41, 45.92], [-9.63, 4.73, 43.8], [-7.57, 3.27, 43.8], [-7.57, 1.87, 41.69], [-9.63, 0.41, 41.69], [-9.63, 4.73, 39.58], [-7.57, 3.27, 39.58], [-7.57, 1.84, 37.52], [-9.63, 0.38, 37.45], [-9.63, 4.72, 35.3], [-7.57, 3.27, 35.41], [-7.59, 1.5, 33.68], [-9.64, 0.27, 33.14], [-11.69, 1.43, 53.85], [-13.75, 0.28, 54.5], [-13.75, 4.71, 52.35], [-11.69, 3.26, 52.17], [-11.69, 1.83, 50.08], [-13.75, 0.37, 50.17], [-13.76, 4.73, 48.03], [-11.7, 3.27, 48.03], [-11.7, 1.87, 45.92], [-13.76, 0.41, 45.92], [-13.76, 4.73, 43.8], [-11.7, 3.27, 43.8], [-11.7, 1.87, 41.69], [-13.76, 0.41, 41.69], [-13.76, 4.73, 39.58], [-11.7, 3.27, 39.58], [-11.69, 1.84, 37.52], [-13.76, 0.38, 37.45], [-13.76, 4.72, 35.3], [-11.69, 3.26, 35.41], [-11.69, 1.49, 33.7], [-13.74, 0.27, 33.14], [-15.81, 1.43, 53.85], [-1.38, 0.28, 54.5], [-1.38, 4.71, 52.35], [-15.82, 3.26, 52.17], [-15.82, 1.83, 50.08], [-1.38, 0.37, 50.17], [-1.39, 4.73, 48.03], [-15.82, 3.27, 48.03], [-15.82, 1.87, 45.92], [-1.39, 0.41, 45.92], [-1.39, 4.73, 43.8], [-15.82, 3.27, 43.8], [-15.82, 1.87, 41.69], [-1.39, 0.41, 41.69], [-1.39, 4.73, 39.58], [-15.82, 3.27, 39.58], [-15.82, 1.85, 37.51], [-1.38, 0.39, 37.46], [-1.39, 4.73, 35.31], [-15.82, 3.26, 35.4], [-15.8, 1.51, 33.66], [-1.37, 0.3, 33.17], [-3.44, 1.43, 53.85], [-5.5, 0.28, 54.5], [-5.51, 4.71, 52.35], [-3.44, 3.26, 52.17], [-3.44, 1.83, 50.08], [-5.51, 0.37, 50.17], [-5.51, 4.73, 48.03], [-3.45, 3.27, 48.03], [-3.45, 1.87, 45.92], [-5.51, 0.41, 45.92], [-5.51, 4.73, 43.8], [-3.45, 3.27, 43.8], [-3.45, 1.87, 41.69], [-5.51, 0.41, 41.69], [-5.51, 4.73, 39.58], [-3.45, 3.27, 39.58], [-3.45, 1.85, 37.51], [-5.51, 0.39, 37.45], [-5.5, 4.73, 35.31], [-3.44, 3.26, 35.39], [-3.45, 1.52, 33.63], [-5.52, 0.3, 33.16]], "relaxed_positions_A": [[-11.54, 0.95, 6.94], [-13.19, 1.9, 8.6], [-11.54, 0.95, 10.26], [-13.2, 1.9, 13.58], [-11.55, 0.95, 15.24], [-13.2, 1.9, 16.91], [-11.55, 0.95, 20.12], [-13.2, 1.9, 21.78], [-11.55, 0.95, 23.45], [-13.21, 1.89, 26.74], [-11.56, 0.94, 28.41], [-13.2, 1.91, 30.07], [-13.19, 3.8, 6.94], [-14.84, 4.76, 8.6], [-13.19, 3.8, 10.26], [-14.85, 4.76, 13.58], [-13.2, 3.81, 15.24], [-14.85, 4.76, 16.91], [-13.2, 3.81, 20.12], [-14.85, 4.76, 21.78], [-13.2, 3.81, 23.45], [-14.86, 4.75, 26.73], [-13.21, 3.81, 28.4], [-14.87, 4.74, 30.07], [-8.24, 0.95, 6.94], [-9.89, 1.9, 8.6], [-8.24, 0.95, 10.26], [-9.9, 1.9, 13.58], [-8.25, 0.95, 15.24], [-9.9, 1.9, 16.91], [-8.25, 0.95, 20.12], [-9.9, 1.9, 21.78], [-8.25, 0.95, 23.45], [-9.91, 1.9, 26.74], [-8.26, 0.94, 28.41], [-9.91, 1.91, 30.07], [-9.89, 3.8, 6.94], [-11.54, 4.76, 8.6], [-9.89, 3.8, 10.26], [-11.55, 4.76, 13.58], [-9.9, 3.81, 15.24], [-11.55, 4.76, 16.91], [-9.9, 3.81, 20.12], [-11.55, 4.76, 21.78], [-9.9, 3.81, 23.45], [-11.56, 4.76, 26.74], [-9.91, 3.81, 28.4], [-11.56, 4.75, 30.08], [-4.94, 0.95, 6.94], [-6.59, 1.9, 8.6], [-4.95, 0.95, 10.26], [-6.6, 1.9, 13.58], [-4.95, 0.95, 15.24], [-6.6, 1.9, 16.91], [-4.95, 0.95, 20.12], [-6.6, 1.9, 21.78], [-4.95, 0.95, 23.45], [-6.61, 1.88, 26.74], [-4.96, 0.93, 28.41], [-6.61, 1.9, 30.07], [-6.59, 3.8, 6.94], [-8.24, 4.76, 8.6], [-6.59, 3.8, 10.26], [-8.25, 4.76, 13.58], [-6.6, 3.81, 15.24], [-8.25, 4.76, 16.91], [-6.6, 3.81, 20.12], [-8.25, 4.76, 21.78], [-6.6, 3.81, 23.45], [-8.26, 4.75, 26.73], [-6.61, 3.8, 28.4], [-8.25, 4.74, 30.07], [-1.64, 0.95, 6.94], [-3.3, 1.9, 8.6], [-1.65, 0.95, 10.26], [-3.3, 1.9, 13.58], [-1.65, 0.95, 15.24], [-3.3, 1.9, 16.91], [-1.65, 0.95, 20.12], [-3.3, 1.9, 21.78], [-1.65, 0.95, 23.45], [-3.31, 1.87, 26.74], [-1.66, 0.92, 28.41], [-3.31, 1.89, 30.07], [-3.29, 3.8, 6.94], [-4.95, 4.76, 8.6], [-3.3, 3.8, 10.26], [-4.95, 4.76, 13.58], [-3.3, 3.81, 15.24], [-4.95, 4.76, 16.91], [-3.3, 3.81, 20.12], [-4.95, 4.76, 21.78], [-3.3, 3.81, 23.45], [-4.96, 4.75, 26.73], [-3.31, 3.79, 28.39], [-4.95, 4.73, 30.06], [-14.84, 0.95, 6.94], [-16.49, 1.9, 8.6], [-14.84, 0.95, 10.26], [0.0, 1.9, 13.58], [-14.85, 0.95, 15.24], [0.0, 1.9, 16.91], [-14.85, 0.95, 20.12], [0.0, 1.9, 21.78], [-14.85, 0.95, 23.45], [-0.01, 1.88, 26.74], [-14.85, 0.93, 28.41], [-0.0, 1.89, 30.07], [-16.49, 3.8, 6.94], [-1.65, 4.76, 8.6], [-16.49, 3.8, 10.26], [-1.65, 4.76, 13.58], [0.0, 3.81, 15.24], [-1.65, 4.76, 16.91], [0.0, 3.81, 20.12], [-1.65, 4.76, 21.78], [0.0, 3.81, 23.45], [-1.66, 4.74, 26.73], [-0.01, 3.79, 28.39], [-1.66, 4.72, 30.05], [-7.56, 1.43, 53.86], [-9.62, 0.28, 54.52], [-9.63, 4.71, 52.36], [-7.56, 3.25, 52.19], [-7.57, 1.82, 50.09], [-9.63, 0.36, 50.18], [-9.63, 4.73, 48.04], [-7.57, 3.27, 48.04], [-7.57, 1.87, 45.93], [-9.63, 0.41, 45.93], [-9.63, 4.73, 43.82], [-7.57, 3.27, 43.82], [-7.57, 1.87, 41.71], [-9.63, 0.41, 41.71], [-9.63, 4.73, 39.59], [-7.57, 3.27, 39.59], [-7.57, 1.85, 37.52], [-9.63, 0.39, 37.47], [-9.63, 4.73, 35.31], [-7.57, 3.27, 35.42], [-7.59, 1.51, 33.66], [-9.64, 0.26, 33.14], [-11.69, 1.43, 53.86], [-13.75, 0.28, 54.52], [-13.75, 4.71, 52.36], [-11.69, 3.25, 52.19], [-11.69, 1.82, 50.09], [-13.75, 0.36, 50.18], [-13.76, 4.73, 48.04], [-11.69, 3.27, 48.04], [-11.69, 1.87, 45.93], [-13.76, 0.41, 45.93], [-13.76, 4.73, 43.82], [-11.69, 3.27, 43.82], [-11.69, 1.87, 41.71], [-13.76, 0.41, 41.71], [-13.76, 4.73, 39.59], [-11.69, 3.27, 39.59], [-11.69, 1.84, 37.52], [-13.76, 0.39, 37.47], [-13.76, 4.73, 35.31], [-11.69, 3.27, 35.42], [-11.69, 1.5, 33.68], [-13.74, 0.27, 33.15], [-15.81, 1.43, 53.86], [-1.38, 0.28, 54.52], [-1.38, 4.71, 52.36], [-15.81, 3.25, 52.19], [-15.81, 1.82, 50.09], [-1.38, 0.36, 50.18], [-1.38, 4.73, 48.04], [-15.82, 3.27, 48.04], [-15.82, 1.87, 45.93], [-1.38, 0.41, 45.93], [-1.38, 4.73, 43.82], [-15.82, 3.27, 43.82], [-15.82, 1.87, 41.71], [-1.38, 0.41, 41.71], [-1.38, 4.73, 39.59], [-15.82, 3.27, 39.59], [-15.82, 1.85, 37.51], [-1.38, 0.39, 37.47], [-1.39, 4.73, 35.32], [-15.82, 3.27, 35.41], [-15.8, 1.52, 33.65], [-1.37, 0.3, 33.17], [-3.44, 1.43, 53.86], [-5.5, 0.28, 54.52], [-5.5, 4.71, 52.36], [-3.44, 3.25, 52.19], [-3.44, 1.82, 50.09], [-5.5, 0.36, 50.18], [-5.51, 4.73, 48.04], [-3.44, 3.27, 48.04], [-3.44, 1.87, 45.93], [-5.51, 0.41, 45.93], [-5.51, 4.73, 43.82], [-3.44, 3.27, 43.82], [-3.44, 1.87, 41.71], [-5.51, 0.41, 41.71], [-5.51, 4.73, 39.59], [-3.44, 3.27, 39.59], [-3.44, 1.85, 37.51], [-5.51, 0.39, 37.47], [-5.5, 4.73, 35.32], [-3.44, 3.27, 35.4], [-3.45, 1.52, 33.62], [-5.52, 0.29, 33.16]], "largest_force_eV_per_A": 0.015}, "run_times": ["structure search with the learned potential PET-MAD and D3 (208 atoms): 314 s on 16 vCPUs (AMD EPYC).", "r²SCAN+rVV10 potentials and edges of a bulk crystal in our DFT code, 2 runs (2 to 6 atoms): 6 to 13 s each on 16 vCPUs (AMD EPYC, Intel Xeon).", "HSE06 band edges of a bulk crystal in our DFT code, 2 runs (2 to 6 atoms): 7 to 15 s each on 16 vCPUs (AMD EPYC, Intel Xeon).", "r²SCAN+rVV10 relaxation of a slab in our DFT code, 3 runs (88 to 208 atoms): 72 to 1,106 s each on 16 vCPUs (AMD EPYC, Intel Xeon).", "r²SCAN+rVV10 single point of a slab in our DFT code, 3 runs (88 to 208 atoms): 64 to 526 s each on 16 vCPUs (AMD EPYC)."]}